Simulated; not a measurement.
{"material": "P6₃/mmc InSe(0001) on P4₂/nmc ZrO₂(101)", "family": "junctions of semiconductors and insulators", "design": {"substrate": "ZrO2 P4_2/nmc", "film": "InSe", "fit": 1}, "method": "One abrupt interface between two stoichiometric slabs in vacuum, at 0 K, with the film strained to the substrate. Indices are on the axes of each space group's standard setting. Each crystal was relaxed beforehand in r²SCAN+rVV10 in VASP. The learned potential PET-MAD ranked its faces and endings, and with D3 chose the arrangement, and but for magnetic metals and some other magnets set the film's thinning and inner displacements and each slab's far face, which DFT holds as they are. r²SCAN+rVV10 in our DFT code (PAW, 480 eV, dipole correction) relaxed up to 6 Å on each side of the interface, and the same atoms of each slab alone, for up to three pairs of endings. The values are those of the pair with the highest work of separation less the cost of its two cuts, which is the potential's less what the bare slabs gain in DFT. Band edges are those of the unstrained bulk crystals in HSE06, plus any spin–orbit shift from r²SCAN in VASP, lined up by the atoms' potentials in each slab's middle, and followed to the interface along any field there.", "check_against_measurements": {"summary": "The valence offsets were compared with published measurements on 103 pairs, whatever face was measured, and the conduction offsets on 40, many of them derived from measured gaps. They were 0.91 and 0.93 eV off (root mean square). Half of the valence offsets were within 0.38 eV, but 19 missed by over 1 eV, and the worst by 3.9 eV. Sorted afterwards, those with a face that is said to be made neutral by a partly filled plane, or with a warning of a field, did no better than predicting no change, and those with a gap of over 6 eV were about 1.2 eV off. The work and the dipole are unchecked. About a fifth of the library was added after this comparison: most of its magnets, ordered alloys and semimetals, every crystal of over 24 atoms, and those with Pr, Nd or a noble gas.", "properties": {"valence offset": {"bar": "missed, with a mean error in a change of 0.92 eV, against a bar of 0.35 and 1.76 for predicting no change", "least_change_taken_as_resolved": "0.95 eV"}, "conduction offset": {"bar": "missed, with a mean error in a change of 0.70 eV, against a bar of 0.35 and 1.42 for predicting no change", "least_change_taken_as_resolved": "0.95 eV"}}}, "warnings": ["Nothing tests how far the two crystals would react in time, or whether this interface could be grown. Other faces, endings or oxygen contents can give very different values."], "substrate": {"formula": "ZrO2", "space_group": "P4_2/nmc", "lattice_lengths_A": [3.596, 3.596, 5.201], "face": "(101)", "cells_in_the_ending": 1, "outer_planes_before_relaxing": "O₂, Zr₂ at 0.9 Å, O₂ at 1.6 Å, O₂ at 3.1 Å", "on_the_relaxed_bare_face": "each element's outermost atom lies at a depth of 0.0 Å for O and 0.8 Å for Zr", "hse06_gap_eV": 5.69, "r2scan_rvv10_gap_without_spin_orbit_coupling_eV": 4.58, "spin_orbit_coupling_included": true, "bare_ionisation_energy_eV": 8.26, "bare_electron_affinity_eV": 2.57}, "film": {"formula": "InSe", "space_group": "P6_3/mmc", "lattice_lengths_A": [4.026, 4.026, 16.911], "face": "(0001)", "cells_in_the_ending": 1, "outer_planes_before_relaxing": "Se, In at 1.3 Å", "on_the_relaxed_bare_face": "each element's outermost atom lies at a depth of 0.0 Å for Se and 1.2 Å for In", "note": "The lattice lengths are the unstrained crystal's, and the bare levels the strained film's.", "hse06_gap_eV": 1.12, "r2scan_rvv10_gap_without_spin_orbit_coupling_eV": 0.81, "spin_orbit_coupling_included": true, "bare_ionisation_energy_eV": 5.74, "bare_electron_affinity_eV": 4.62}, "fit": "3 cells of InSe(0001) on 2 of ZrO₂(101), with [01-10] along [010], in 45.5 Å² and 120 atoms; the film is strained by +4.7% and +3.1% in the plane and −2.7% along its normal", "values": {"valence_offset_eV": 2.52, "conduction_offset_eV": -2.05, "work_of_separation_J_per_m2": 0.29, "shortest_distance_across_A": 3.15, "interface_dipole_eV": -0.0, "alignment": "straddling (type I), with the lower conduction edge in InSe and the higher valence edge in InSe"}, "standard_errors": {}, "definitions": {"valence_offset_eV": "The film's valence edge less the substrate's.", "conduction_offset_eV": "The film's conduction edge less the substrate's.", "work_of_separation_J_per_m2": "The energy to part the interface into two relaxed slabs, with the film still strained.", "shortest_distance_across_A": "The shortest distance between an atom of the substrate and one of the film.", "interface_dipole_eV": "How far joining raises the film's levels against the substrate's, from where a common vacuum level puts them."}, "search": ["the learned potential PET-MAD, with D3's dispersion, relaxed 32 placings, and has a work of separation of 0.31 J/m² for this one", "ZrO₂ ends, before relaxing and in one cell of its face, in O₂, Zr₂ at 0.9 Å, O₂ at 1.6 Å, O₂ at 3.1 Å", "InSe ends, before relaxing and in one cell of its face, in Se, In at 1.3 Å"], "other_endings": [], "bonding": "shortest distance across 3.15 Å (Se–O, the film's atom first); contacts within 1.17 times their covalent radii and 0.7 Å of both atoms' shortest: none", "structure": {"cell_A": [[-7.192, 0.0, 0.0], [-3.596, -6.323, 0.0], [0.0, 0.0, 57.6]], "symbols": "O O Zr Zr O O O O Zr Zr O O O O Zr Zr O O O O Zr Zr O O O O Zr Zr O O O O Zr Zr O O O O Zr Zr O O O O Zr Zr O O O O Zr Zr O O O O Zr Zr O O O O Zr Zr O O O O Zr Zr O O O O Zr Zr O O O O Zr Zr O O Se In In Se Se In In Se Se In In Se Se In In Se Se In In Se Se In In Se Se In In Se Se In In Se Se In In Se", "substrate_atoms": 84, "positions_from_the_learned_potential_A": [[-5.41, -0.57, 6.93], [-7.19, -4.06, 7.15], [-7.17, -1.75, 7.88], [-5.4, -5.01, 7.76], [-5.39, -2.62, 8.45], [-7.2, -6.21, 8.71], [-5.4, -4.79, 9.85], [-7.19, -2.03, 10.12], [-7.19, -6.03, 10.76], [-5.39, -2.91, 10.71], [-5.39, -0.58, 11.34], [-7.19, -4.15, 11.61], [-5.39, -2.71, 12.8], [-7.19, -6.3, 13.09], [-7.19, -4.0, 13.68], [-5.39, -0.83, 13.68], [-5.39, -4.85, 14.28], [-7.19, -2.12, 14.57], [-5.39, -0.67, 15.76], [-7.19, -4.26, 16.05], [-7.19, -1.95, 16.64], [-5.39, -5.11, 16.64], [-5.39, -2.81, 17.23], [-7.19, -0.07, 17.53], [-5.39, -4.95, 18.71], [-7.19, -2.21, 19.01], [-7.19, -6.23, 19.6], [-5.39, -3.07, 19.6], [-5.39, -0.76, 20.19], [-7.19, -4.35, 20.49], [-5.4, -2.91, 21.67], [-7.16, -0.13, 21.96], [-7.12, -4.16, 22.56], [-5.38, -1.04, 22.56], [-5.37, -5.07, 23.14], [-7.22, -2.28, 23.4], [-5.56, -0.79, 24.62], [-7.09, -4.36, 24.86], [-7.18, -2.07, 25.49], [-5.32, -5.44, 25.47], [-5.37, -2.89, 26.2], [-0.36, -0.33, 26.49], [-1.82, -0.57, 6.93], [-3.59, -4.06, 7.15], [-3.58, -1.75, 7.88], [-8.99, -5.01, 7.76], [-1.79, -2.62, 8.45], [-3.6, -6.21, 8.71], [-8.99, -4.79, 9.85], [-3.59, -2.03, 10.12], [-3.59, -6.03, 10.76], [-1.8, -2.91, 10.71], [-1.8, -0.58, 11.34], [-3.6, -4.15, 11.61], [-1.8, -2.71, 12.8], [-3.6, -6.3, 13.09], [-3.6, -4.0, 13.68], [-1.8, -0.83, 13.68], [-8.99, -4.85, 14.28], [-3.6, -2.12, 14.57], [-1.8, -0.67, 15.76], [-3.6, -4.26, 16.05], [-3.6, -1.95, 16.64], [-8.99, -5.11, 16.64], [-1.8, -2.81, 17.23], [-3.6, -0.07, 17.53], [-8.99, -4.95, 18.71], [-3.6, -2.21, 19.01], [-3.6, -6.23, 19.6], [-1.8, -3.07, 19.6], [-1.8, -0.76, 20.19], [-3.6, -4.35, 20.49], [-1.86, -2.9, 21.67], [-3.6, -0.18, 21.97], [-3.57, -4.18, 22.58], [-1.76, -1.01, 22.49], [-8.93, -4.99, 23.2], [-3.73, -2.32, 23.49], [-1.86, -0.91, 24.53], [-3.58, -4.54, 24.89], [-3.62, -2.09, 25.53], [-8.83, -5.21, 25.38], [-1.81, -3.09, 26.08], [-3.66, -0.15, 26.3], [-5.76, -4.31, 50.67], [-0.98, -0.1, 49.48], [-0.98, -0.1, 46.68], [-5.77, -4.31, 45.51], [-0.99, -0.1, 42.43], [-5.77, -4.31, 41.25], [-5.77, -4.32, 38.46], [-0.99, -0.1, 37.28], [-5.77, -4.31, 34.2], [-0.98, -0.1, 33.02], [-0.97, -0.1, 30.22], [-5.76, -4.34, 29.05], [-2.17, -2.21, 50.67], [-8.17, -4.31, 49.48], [-8.17, -4.31, 46.68], [-2.17, -2.21, 45.51], [-8.18, -4.31, 42.43], [-2.18, -2.21, 41.25], [-2.18, -2.21, 38.46], [-8.18, -4.32, 37.28], [-2.17, -2.21, 34.2], [-8.17, -4.31, 33.04], [-8.16, -4.33, 30.25], [-2.17, -2.21, 29.1], [-5.76, -0.1, 50.67], [-4.58, -2.21, 49.48], [-4.58, -2.2, 46.68], [-5.77, -0.1, 45.51], [-4.59, -2.21, 42.43], [-5.77, -0.1, 41.25], [-5.77, -0.1, 38.46], [-4.59, -2.21, 37.28], [-5.77, -0.1, 34.2], [-4.58, -2.21, 33.03], [-4.58, -2.21, 30.22], [-5.75, -0.09, 29.06]], "relaxed_positions_A": [[-5.41, -0.57, 6.93], [-7.19, -4.06, 7.15], [-7.17, -1.75, 7.88], [-5.4, -5.01, 7.76], [-5.39, -2.62, 8.45], [-7.2, -6.21, 8.71], [-5.4, -4.79, 9.85], [-7.19, -2.03, 10.12], [-7.19, -6.03, 10.76], [-5.39, -2.91, 10.71], [-5.39, -0.58, 11.34], [-7.19, -4.15, 11.61], [-5.39, -2.71, 12.8], [-7.19, -6.3, 13.09], [-7.19, -4.0, 13.68], [-5.39, -0.83, 13.68], [-5.39, -4.85, 14.28], [-7.19, -2.12, 14.57], [-5.39, -0.67, 15.76], [-7.19, -4.26, 16.05], [-7.19, -1.95, 16.64], [-5.39, -5.11, 16.64], [-5.39, -2.81, 17.23], [-7.19, -0.07, 17.53], [-5.39, -4.95, 18.71], [-7.19, -2.21, 19.01], [-7.19, -6.23, 19.6], [-5.39, -3.07, 19.6], [-5.39, -0.76, 20.19], [-7.19, -4.35, 20.49], [-5.4, -2.91, 21.67], [-7.17, -0.13, 21.95], [-7.13, -4.15, 22.56], [-5.39, -1.03, 22.56], [-5.38, -5.07, 23.14], [-7.2, -2.27, 23.4], [-5.52, -0.8, 24.62], [-7.1, -4.36, 24.85], [-7.19, -2.06, 25.49], [-5.33, -5.42, 25.47], [-5.37, -2.92, 26.18], [-0.33, -0.3, 26.47], [-1.82, -0.57, 6.93], [-3.59, -4.06, 7.15], [-3.58, -1.75, 7.88], [-8.99, -5.01, 7.76], [-1.79, -2.62, 8.45], [-3.6, -6.21, 8.71], [-8.99, -4.79, 9.85], [-3.59, -2.03, 10.12], [-3.59, -6.03, 10.76], [-1.8, -2.91, 10.71], [-1.8, -0.58, 11.34], [-3.6, -4.15, 11.61], [-1.8, -2.71, 12.8], [-3.6, -6.3, 13.09], [-3.6, -4.0, 13.68], [-1.8, -0.83, 13.68], [-8.99, -4.85, 14.28], [-3.6, -2.12, 14.57], [-1.8, -0.67, 15.76], [-3.6, -4.26, 16.05], [-3.6, -1.95, 16.64], [-8.99, -5.11, 16.64], [-1.8, -2.81, 17.23], [-3.6, -0.07, 17.53], [-8.99, -4.95, 18.71], [-3.6, -2.21, 19.01], [-3.6, -6.23, 19.6], [-1.8, -3.07, 19.6], [-1.8, -0.76, 20.19], [-3.6, -4.35, 20.49], [-1.84, -2.91, 21.68], [-3.6, -0.17, 21.96], [-3.58, -4.18, 22.58], [-1.78, -1.01, 22.5], [-8.94, -5.01, 23.2], [-3.7, -2.3, 23.48], [-1.84, -0.9, 24.54], [-3.58, -4.52, 24.87], [-3.62, -2.07, 25.53], [-8.84, -5.21, 25.39], [-1.81, -3.08, 26.07], [-3.63, -0.15, 26.31], [-5.76, -4.32, 50.67], [-0.98, -0.1, 49.49], [-0.98, -0.1, 46.68], [-5.76, -4.32, 45.51], [-0.99, -0.1, 42.43], [-5.77, -4.32, 41.25], [-5.77, -4.32, 38.46], [-0.99, -0.1, 37.28], [-5.76, -4.32, 34.2], [-0.98, -0.1, 33.02], [-0.97, -0.1, 30.21], [-5.77, -4.34, 29.05], [-2.16, -2.21, 50.67], [-8.17, -4.32, 49.49], [-8.17, -4.32, 46.68], [-2.17, -2.21, 45.51], [-8.18, -4.32, 42.43], [-2.18, -2.21, 41.25], [-2.17, -2.21, 38.46], [-8.18, -4.32, 37.28], [-2.17, -2.21, 34.2], [-8.17, -4.31, 33.04], [-8.16, -4.33, 30.26], [-2.17, -2.21, 29.1], [-5.76, -0.1, 50.67], [-4.57, -2.21, 49.49], [-4.58, -2.21, 46.68], [-5.76, -0.1, 45.51], [-4.58, -2.21, 42.43], [-5.77, -0.1, 41.25], [-5.77, -0.1, 38.46], [-4.58, -2.21, 37.28], [-5.76, -0.1, 34.2], [-4.58, -2.21, 33.03], [-4.58, -2.21, 30.24], [-5.74, -0.08, 29.06]], "largest_force_eV_per_A": 0.056}, "run_times": ["structure search with the learned potential PET-MAD and D3 (120 atoms): 271 s on 16 vCPUs (AMD EPYC).", "r²SCAN+rVV10 potentials and edges of a bulk crystal in our DFT code, 2 runs (6 to 8 atoms): 4 to 8 s each on 16 vCPUs (AMD EPYC, Intel Xeon).", "HSE06 band edges of a bulk crystal in our DFT code, 2 runs (6 to 8 atoms): 6 to 14 s each on 16 vCPUs (AMD EPYC, Intel Xeon).", "r²SCAN+rVV10 relaxation of a slab in our DFT code, 3 runs (36 to 120 atoms): 79 to 487 s each on 16 vCPUs (AMD EPYC, Intel Xeon).", "r²SCAN+rVV10 single point of a slab in our DFT code, 3 runs (36 to 120 atoms): 37 to 225 s each on 16 vCPUs (AMD EPYC, Intel Xeon)."]}